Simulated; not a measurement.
{"material": "P-62m Pd₂Si(11-21) on Cmc2₁ Si₂N₂O(100)", "family": "metals on semiconductors and insulators", "design": {"substrate": "Si2N2O", "film": "Pd2Si", "fit": 1}, "method": "One abrupt interface between two stoichiometric slabs in vacuum, at 0 K, with the film strained to the substrate. Indices are on the axes of each space group's standard setting. Each crystal was relaxed beforehand in r²SCAN+rVV10 in VASP. The learned potential PET-MAD ranked its faces and endings, and with D3 chose the arrangement, and but for magnetic metals and some other magnets set the film's thinning and inner displacements and each slab's far face, which DFT holds as they are. r²SCAN+rVV10 in our DFT code (PAW, 480 eV, dipole correction) relaxed up to 6 Å on each side of the interface, and the same atoms of each slab alone, for up to three pairs of endings. The values are those of the pair with the highest work of separation less the cost of its two cuts, which is the potential's less what the bare slabs gain in DFT. That pair's bare substrate is then looked up in a table, made once beforehand, of the slabs that this library's calculations relaxed for the same cut of that face. The lowest in the same cell and on the same k-mesh is taken, unless one on another mesh, or in a smaller cell that tiles this one, is clearly lower. Any with more paired anions is passed over. The table's slab is run as it stands, in this cell and on this k-mesh, and here it's 0.39 J/m² lower than the search's own. So the work of separation, the substrate's bare levels and the dipole are that slab's. The bare film is the search's own, and may not be its lowest. The field that carries the joined cell's band edges to the interface is still fitted with the search's own slab. Band edges are those of the unstrained bulk crystals in HSE06, plus any spin–orbit shift, lined up by the atoms' potentials in each slab's middle, and followed to the interface along any field there.", "check_against_measurements": {"summary": "The barriers were compared with published measurements on 249 pairs, whatever face was measured and with a pair's two barriers related by its measured gap, and were 0.45 eV off for electrons and 0.53 for holes (root mean square), with the largest misses on wide gaps. Their differences between two substrates under one metal beat predicting none, though for electrons only narrowly without the gaps of over 5 eV, but those between two metals on one substrate didn't: they were 0.44 eV off against 0.38, though 70% of those measured at 0.2 eV or more had the right sign. The works were compared with those of 62 pairs, mostly from liquid drops on ceramics or glass and then raised by 28% (the median by which the solid metals' calculated surface energies exceed their liquids' measured surface tensions), and were 0.76 J/m² too high on average, most of all on nitrides, SiC and diamond, and their differences were worse than predicting none (1.04 against 0.54 J/m²). The dipole is unchecked. Where two metals' barriers were calculated to differ by 0.65 eV or more, the measured difference was typically a third of that, so a ranking of metals is the calculation's, and may not hold in real contacts. The 25 electron barriers that were calculated at 0.6 eV or less, with 1.5 eV or more for holes, were 0.5 eV too low on average. About a fifth of the library was added after this comparison: most of its magnets, ordered alloys and semimetals, every crystal of over 24 atoms, and those with Pr, Nd or a noble gas. Eleven electron barriers with those metals, seven of them Cr's, were then 0.77 eV off, or 0.43 without Cr on BN, which was 2.2 eV too low. Three more were stopped unfinished.", "properties": {"electron barrier": {"bar": "missed, with an error in a change of substrate of 0.63 eV, against a bar of 0.40 and 1.31 for predicting no change", "least_change_taken_as_resolved": "0.65 eV"}, "hole barrier": {"bar": "missed, with an error in a change of substrate of 0.80 eV, against a bar of 0.40 and 1.71 for predicting no change", "least_change_taken_as_resolved": "0.8 eV"}}, "failed": {"a barrier's change between two metals on one substrate": "an error of 0.44 eV, against a bar of 0.40 and 0.38 for predicting no change", "work of separation": "an error in a change of 1.04 J/m², against a bar of 0.45 and 0.54 for predicting no change"}}, "known_limit": "Against measurements of liquid metals on crystals with a gap, this method's works of separation did worse than predicting no change. They are those of ideal, clean faces, and can be many times the measured ones, above all on diamond, SiC and nitrides.", "warnings": ["Nothing tests how far the two crystals would react in time, or whether this interface could be grown. Other faces, endings or oxygen contents can give very different values."], "caution": "Some of these results are doubtful; see the notes after them.", "substrate": {"formula": "Si2N2O", "space_group": "Cmc2_1", "lattice_lengths_A": [8.874, 5.489, 4.849], "face": "(100)", "cells_in_the_ending": 1, "outer_planes_before_relaxing": "O, Si₂ at 1.6 Å, N₂ at 1.9 Å, N₂ at 2.5 Å (the cut goes through a plane of O₂, and leaves it partly filled, with O)", "on_the_relaxed_bare_face": "each element's outermost atom lies at a depth of 0.0 Å for O, 1.2 Å for Si and 1.4 Å for N", "hse06_gap_eV": 6.65, "r2scan_rvv10_gap_without_spin_orbit_coupling_eV": 5.54, "spin_orbit_coupling_included": false, "bare_ionisation_energy_eV": 8.06, "bare_electron_affinity_eV": 1.41}, "film": {"formula": "Pd2Si", "space_group": "P-62m", "lattice_lengths_A": [6.466, 6.466, 3.492], "face": "(11-21)", "cells_in_the_ending": 1, "outer_planes_before_relaxing": "Pd₂Si₂, Pd₃ at 0.6 Å, PdSi at 1.2 Å, Pd₂Si₂ at 2.5 Å", "on_the_relaxed_bare_face": "each element's outermost atom lies at a depth of 0.0 Å for Pd and 0.0 Å for Si", "note": "The lattice lengths are the unstrained crystal's, and the bare levels the strained film's.", "bare_work_function_eV": 5.07}, "fit": "1 cell of Pd₂Si(11-21) on 2 of Si₂N₂O(100), with [2-1-1-3] along [01-1], in 53.2 Å² and 145 atoms; the film is strained by +1.9% and −2.0% in the plane and +0.6% along its normal", "values": {"electron_barrier_eV": 3.95, "hole_barrier_eV": 2.7, "work_of_separation_J_per_m2": 1.92, "shortest_distance_across_A": 1.69, "interface_dipole_eV": -0.29}, "standard_errors": {}, "definitions": {"electron_barrier_eV": "The substrate's conduction edge less the Fermi level.", "hole_barrier_eV": "The Fermi level less the substrate's valence edge.", "work_of_separation_J_per_m2": "The energy to part the interface into two relaxed slabs, with the film still strained.", "shortest_distance_across_A": "The shortest distance between an atom of the substrate and one of the film.", "interface_dipole_eV": "How far joining raises the film's levels against the substrate's, from where a common vacuum level puts them."}, "search": ["the learned potential PET-MAD, with D3's dispersion, relaxed 32 placings, and has a work of separation of 2.39 J/m² for this one, against its own bare slabs", "Si₂N₂O ends, before relaxing and in one cell of its face, in O, Si₂ at 1.6 Å, N₂ at 1.9 Å, N₂ at 2.5 Å (the cut goes through a plane of O₂, and leaves it partly filled, with O)", "Pd₂Si ends, before relaxing and in one cell of its face, in Pd₂Si₂, Pd₃ at 0.6 Å, PdSi at 1.2 Å, Pd₂Si₂ at 2.5 Å"], "other_endings": [], "bonding": "shortest distance across 1.69 Å (Si–O, the film's atom first); contacts within 1.17 times their covalent radii and 0.7 Å of both atoms' shortest: Si–O 3.8 per nm² at 1.69–1.70 Å, Pd–O 3.8 per nm² at 2.30–2.31 Å, Pd–Si 1.9 per nm² at 2.43 Å, Si–Si 1.9 per nm² at 2.46 Å", "structure": {"cell_A": [[4.849, 5.489, 0.0], [-4.849, 5.489, 0.0], [0.0, 0.0, 48.0]], "symbols": "O Si Si N N N N Si Si O O Si Si N N N N Si Si O O Si Si N N N N Si Si O O Si Si N N N N Si Si O O Si Si N N N N Si Si O O Si Si N N N N Si Si O O Si Si N N N N Si Si O O Si Si N N N N Si Si O O Si Si N N N N Si Si O O Si Si N N N N Si Si O Si Pd Pd Pd Pd Pd Pd Si Si Si Pd Pd Pd Pd Pd Pd Si Si Si Pd Pd Pd Pd Pd Pd Si Si Si Pd Pd Pd Pd Pd Pd Si Si Si Pd Pd Pd Pd Pd Pd Si Si", "substrate_atoms": 100, "positions_from_the_learned_potential_A": [[0.34, 1.61, 7.17], [0.06, 7.37, 8.64], [2.4, 3.49, 9.2], [-1.63, 7.55, 9.21], [0.76, 3.45, 9.23], [-4.1, 6.23, 9.83], [3.2, 4.84, 9.73], [-2.44, 6.34, 10.13], [0.03, 10.21, 10.14], [0.22, 4.32, 11.7], [-2.14, 6.63, 11.7], [-0.0, 10.15, 13.27], [-2.43, 6.32, 13.27], [3.17, 4.81, 13.63], [-4.1, 6.17, 13.63], [0.75, 3.43, 14.21], [-1.68, 7.55, 14.21], [2.42, 3.57, 14.57], [-0.0, 7.4, 14.57], [0.25, 1.57, 16.14], [2.68, 3.92, 16.14], [-0.0, 7.4, 17.71], [2.42, 3.57, 17.71], [-1.68, 7.55, 18.07], [0.75, 3.43, 18.07], [-4.1, 6.17, 18.65], [3.17, 4.81, 18.65], [-2.43, 6.32, 19.01], [-0.0, 10.15, 19.01], [0.25, 4.32, 20.58], [-2.17, 6.66, 20.58], [-0.0, 10.15, 22.14], [-2.43, 6.32, 22.14], [3.17, 4.81, 22.51], [-4.1, 6.17, 22.51], [0.75, 3.43, 23.08], [-1.68, 7.55, 23.08], [2.42, 3.57, 23.45], [-0.0, 7.4, 23.45], [0.25, 1.57, 25.02], [2.64, 3.98, 25.0], [0.01, 7.38, 26.56], [2.42, 3.55, 26.54], [-1.69, 7.5, 26.75], [0.76, 3.38, 26.98], [-4.09, 6.15, 27.59], [3.19, 4.75, 27.51], [-2.39, 6.32, 27.77], [-0.0, 10.1, 28.06], [-1.85, 6.87, 29.22], [0.34, 7.1, 7.17], [0.06, 1.88, 8.64], [-2.45, 3.49, 9.2], [-1.63, 2.06, 9.21], [0.76, 8.94, 9.23], [0.75, 6.23, 9.83], [-1.65, 4.84, 9.73], [2.41, 6.34, 10.13], [0.03, 4.72, 10.14], [0.22, 9.81, 11.7], [2.71, 6.63, 11.7], [-0.0, 4.66, 13.27], [2.42, 6.32, 13.27], [-1.68, 4.81, 13.63], [0.75, 6.17, 13.63], [0.75, 8.92, 14.21], [-1.68, 2.06, 14.21], [-2.43, 3.57, 14.57], [-0.0, 1.91, 14.57], [0.25, 7.06, 16.14], [-2.17, 3.92, 16.14], [-0.0, 1.91, 17.71], [-2.43, 3.57, 17.71], [-1.68, 2.06, 18.07], [0.75, 8.92, 18.07], [0.75, 6.17, 18.65], [-1.68, 4.81, 18.65], [2.42, 6.32, 19.01], [-0.0, 4.66, 19.01], [0.25, 9.81, 20.58], [2.68, 6.66, 20.58], [-0.0, 4.66, 22.14], [2.42, 6.32, 22.14], [-1.68, 4.81, 22.51], [0.75, 6.17, 22.51], [0.75, 8.92, 23.08], [-1.68, 2.06, 23.08], [-2.43, 3.57, 23.45], [-0.0, 1.91, 23.45], [0.34, 7.09, 25.0], [-2.23, 3.89, 25.02], [0.0, 1.87, 26.6], [-2.45, 3.54, 26.59], [-1.68, 2.03, 26.93], [0.74, 8.88, 27.04], [0.73, 6.12, 27.51], [-1.69, 4.79, 27.46], [2.42, 6.25, 27.81], [-0.03, 4.61, 27.92], [2.7, 6.56, 29.38], [2.22, 5.87, 40.79], [-0.14, 5.87, 40.83], [-2.92, 5.87, 40.32], [-0.71, 1.81, 40.39], [-0.71, 9.93, 40.39], [1.38, 3.74, 39.82], [1.39, 8.01, 39.82], [-1.29, 7.71, 39.86], [-1.29, 4.03, 39.87], [0.23, 0.38, 38.63], [2.62, 5.87, 38.4], [-0.22, 5.88, 38.03], [-2.71, 7.32, 37.94], [-2.7, 4.42, 37.94], [-0.59, 9.14, 37.66], [-0.6, 2.59, 37.65], [1.53, 7.7, 37.32], [1.52, 4.05, 37.32], [-2.0, 5.87, 36.15], [-4.5, 5.87, 36.14], [2.39, 5.86, 35.66], [-0.1, 7.32, 35.6], [-0.1, 4.42, 35.6], [-2.82, 3.66, 35.19], [1.95, 2.54, 35.22], [-0.69, 2.18, 34.96], [-0.76, 9.55, 35.03], [0.7, 5.9, 33.8], [-1.76, 5.92, 33.74], [-4.58, 5.68, 33.28], [2.65, 7.2, 33.14], [2.55, 4.42, 33.24], [-0.17, 3.69, 32.92], [-0.09, 8.21, 32.95], [1.84, 2.17, 32.64], [-2.92, 4.01, 32.68], [3.08, 5.92, 30.93], [0.56, 6.03, 31.38], [-2.29, 5.61, 31.07], [0.21, 1.76, 30.93], [0.02, 9.78, 30.46], [2.1, 3.76, 30.68], [-2.43, 2.92, 30.66], [-0.95, 7.64, 30.43], [-0.33, 4.07, 30.27]], "relaxed_positions_A": [[0.34, 1.61, 7.17], [0.06, 7.37, 8.64], [2.4, 3.49, 9.2], [-1.63, 7.55, 9.21], [0.76, 3.45, 9.23], [-4.1, 6.23, 9.83], [3.2, 4.84, 9.73], [-2.44, 6.34, 10.13], [0.03, 10.21, 10.14], [0.22, 4.32, 11.7], [-2.14, 6.63, 11.7], [-0.0, 10.15, 13.27], [-2.43, 6.32, 13.27], [3.17, 4.81, 13.63], [-4.1, 6.17, 13.63], [0.75, 3.43, 14.21], [-1.68, 7.55, 14.21], [2.42, 3.57, 14.57], [-0.0, 7.4, 14.57], [0.25, 1.57, 16.14], [2.68, 3.92, 16.14], [-0.0, 7.4, 17.71], [2.42, 3.57, 17.71], [-1.68, 7.55, 18.07], [0.75, 3.43, 18.07], [-4.1, 6.17, 18.65], [3.17, 4.81, 18.65], [-2.43, 6.32, 19.01], [-0.0, 10.15, 19.01], [0.25, 4.32, 20.58], [-2.17, 6.66, 20.58], [-0.0, 10.15, 22.14], [-2.43, 6.32, 22.14], [3.17, 4.81, 22.51], [-4.1, 6.17, 22.51], [0.75, 3.43, 23.08], [-1.68, 7.55, 23.08], [2.42, 3.57, 23.45], [-0.0, 7.4, 23.45], [0.28, 1.56, 25.02], [2.65, 3.98, 25.0], [0.02, 7.37, 26.56], [2.43, 3.55, 26.54], [-1.68, 7.5, 26.75], [0.77, 3.37, 26.98], [-4.09, 6.13, 27.59], [3.2, 4.74, 27.51], [-2.39, 6.31, 27.78], [0.01, 10.08, 28.1], [-1.86, 6.86, 29.23], [0.34, 7.1, 7.17], [0.06, 1.88, 8.64], [-2.45, 3.49, 9.2], [-1.63, 2.06, 9.21], [0.76, 8.94, 9.23], [0.75, 6.23, 9.83], [-1.65, 4.84, 9.73], [2.41, 6.34, 10.13], [0.03, 4.72, 10.14], [0.22, 9.81, 11.7], [2.71, 6.63, 11.7], [-0.0, 4.66, 13.27], [2.42, 6.32, 13.27], [-1.68, 4.81, 13.63], [0.75, 6.17, 13.63], [0.75, 8.92, 14.21], [-1.68, 2.06, 14.21], [-2.43, 3.57, 14.57], [-0.0, 1.91, 14.57], [0.25, 7.06, 16.14], [-2.17, 3.92, 16.14], [-0.0, 1.91, 17.71], [-2.43, 3.57, 17.71], [-1.68, 2.06, 18.07], [0.75, 8.92, 18.07], [0.75, 6.17, 18.65], [-1.68, 4.81, 18.65], [2.42, 6.32, 19.01], [-0.0, 4.66, 19.01], [0.25, 9.81, 20.58], [2.68, 6.66, 20.58], [-0.0, 4.66, 22.14], [2.42, 6.32, 22.14], [-1.68, 4.81, 22.51], [0.75, 6.17, 22.51], [0.75, 8.92, 23.08], [-1.68, 2.06, 23.08], [-2.43, 3.57, 23.45], [-0.0, 1.91, 23.45], [0.34, 7.07, 25.0], [-2.21, 3.91, 25.02], [0.01, 1.86, 26.59], [-2.45, 3.54, 26.58], [-1.67, 2.02, 26.89], [0.75, 8.87, 27.04], [0.74, 6.11, 27.52], [-1.68, 4.78, 27.48], [2.44, 6.25, 27.79], [-0.02, 4.59, 27.94], [2.76, 6.59, 29.35], [2.2, 5.9, 40.83], [-0.17, 5.9, 40.88], [-2.95, 5.9, 40.37], [-0.73, 1.84, 40.44], [-0.73, 9.97, 40.44], [1.36, 3.77, 39.86], [1.36, 8.04, 39.87], [-1.32, 7.74, 39.91], [-1.32, 4.06, 39.91], [0.2, 0.41, 38.68], [2.6, 5.9, 38.44], [-0.25, 5.91, 38.08], [-2.73, 7.35, 37.98], [-2.73, 4.45, 37.99], [-0.62, 9.18, 37.71], [-0.63, 2.62, 37.7], [1.5, 7.73, 37.37], [1.5, 4.08, 37.37], [-2.03, 5.9, 36.19], [-4.53, 5.9, 36.18], [2.36, 5.9, 35.71], [-0.12, 7.35, 35.65], [-0.13, 4.46, 35.65], [-2.79, 3.65, 35.25], [1.92, 2.57, 35.26], [-0.68, 2.2, 34.96], [-0.77, 9.58, 35.06], [0.67, 5.94, 33.83], [-1.79, 5.94, 33.78], [-4.6, 5.68, 33.32], [2.64, 7.21, 33.16], [2.52, 4.44, 33.28], [-0.18, 3.7, 32.98], [-0.11, 8.26, 33.02], [1.83, 2.17, 32.64], [-2.95, 4.02, 32.71], [3.0, 5.93, 30.9], [0.53, 6.08, 31.42], [-2.33, 5.62, 31.11], [0.15, 1.76, 30.99], [-0.04, 9.78, 30.51], [2.01, 3.78, 30.73], [-2.5, 2.93, 30.69], [-1.05, 7.67, 30.48], [-0.39, 4.1, 30.32]], "largest_force_eV_per_A": 0.016}, "notes_on_the_results": {"warnings": ["The slab of Si₂N₂O carries a field, by which its levels are put 0.12 eV higher at the interface than in its middle. The values are less sure for that.", "Alone, the slab of Si₂N₂O has states deep in its gap, as a face that isn't fully reconstructed does. Its bare levels, the dipole and the work may therefore be far from a real surface's, and so may the line-up where the crystals hardly bond.", "Alone, the slab of Si₂N₂O has rearranged, moving an atom of O by 1.6 Å. Its bare levels are that slab's, and the work is measured against it.", "The method joins the film to the table's slab again only where under 0.5 J/m² of work is left, so this joined cell is the search's own, and may not be the lowest. A lower one would have a higher work, and could have another line-up and dipole.", "The comparison with measurements had each search's own bare slabs and joined cell, so it doesn't test a work that is found this way."]}, "run_times": ["structure search with the learned potential PET-MAD and D3 (145 atoms): 498 s on 16 vCPUs (AMD EPYC).", "r²SCAN+rVV10 potentials and edges of a bulk crystal in our DFT code (10 atoms): 12 s on 16 vCPUs (AMD EPYC).", "HSE06 band edges of a bulk crystal in our DFT code (10 atoms): 7 s on 16 vCPUs (AMD EPYC).", "r²SCAN+rVV10 relaxation of a slab in our DFT code, 3 runs (45 to 145 atoms): 39 to 256 s each on 16 vCPUs (AMD EPYC).", "r²SCAN+rVV10 single point of a slab in our DFT code, 3 runs (45 to 145 atoms): 50 to 696 s each on 16 vCPUs (AMD EPYC).", "r²SCAN+rVV10 single point of the table's slab in our DFT code (100 atoms): 152 s on 16 vCPUs (Intel Xeon).", "HSE06 band edges of Si₂N₂O, at listed points and over the zone, in our DFT code (10 atoms): 11 s on 16 vCPUs (AMD EPYC)."]}